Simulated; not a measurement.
{"formula": "FeAl2S4", "space_group": "Fd-3m", "property": "a calculation that gave no result", "of": {"calculation": "a Mössbauer calculation", "settings": {"element": "Fe"}}, "method": {"name": "a Mössbauer calculation, for the crystal as relaxed in r²SCAN", "program": "dft"}, "notes": ["The remaining notes are on the crystal's structure and ground state.", "r²SCAN can choose the wrong magnetic order, or give one to a crystal that really has none."], "caution": "The crystal's structure or ground state is in some doubt; see the notes after the results.", "structure": {"origin_choice": 2, "cell": {"a": 10.025}, "sites": [["Fe", "8a", 0.125, 0.125, 0.125], ["Al", "16d", 0.5, 0.5, 0.5], ["S", "32e", 0.2591, 0.2591, 0.2591]], "relaxed_in": "r²SCAN", "starting_structure": "a guess, made by putting other elements into another crystal's structure, and relaxing or resizing it with learned potentials"}, "ground_state": {"method": "r²SCAN", "program": "dft", "energy_above_hull_meV_per_atom": 0, "magnetic_order": "antiferromagnetic"}, "notes_on_the_results": {"notes": ["The electrons settled in another state when they were calculated again.", "The remaining notes are on the crystal's structure and ground state.", "In its magnetic order, a distortion strains the crystal by up to 1.0%, which is averaged out in the structure that is given.", "Without a U, the gap in r²SCAN of a compound with moments on an open d shell can be several times too narrow."]}, "run_times": {"this_calculation": ["r²SCAN single point with electric field gradients, 2 runs (28 atoms, 72 k-points, spin-polarised): 57 to 65 s each on 16 vCPUs (AMD EPYC)."]}}